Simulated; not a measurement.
{"formula": "Ba3LaYS6", "space_group": "R-3c", "property": "phonon spectrum", "method": {"name": "harmonic phonons by finite displacements in r²SCAN+rVV10", "program": "The DFT code for the forces and phonopy 4.13 for the interpolation, with our own scripts for the force constants and sums", "known_error": "In our tests of r²SCAN on insulators without moments, the highest optical frequency at Γ, without any longitudinal shift, was typically 1.3% from the measured one (91 crystals) and the entropy at 298 K 1.2% (62), with nine in ten within about 6 and 4%, but one soft polar mode was 30% too low."}, "notes": ["The force constants are from frozen waves at 4 distinct wavevectors, on a superlattice that is at least 17 Å across.", "The LO–TO splitting is from Born charges and ε∞ found by perturbation theory with r²SCAN.", "The optical frequencies at Γ are without the shift of the longitudinal modes.", "The sums over the modes are given whether or not the crystal survives to each temperature, and leave out anharmonicity and thermal expansion.", "An instability between the calculated wavevectors could be missed, as could a weak one to a uniform strain.", "The Debye temperature is that of a Debye spectrum with the same mean frequency, and can lie far from the usual one, which rests on the sound waves.", "The dispersion's lines are in the reciprocal axes of the conventional cell, and run from Γ up to the wave that doubles the primitive cell. A point with * is interpolated, which is least sure for the lowest branches, and can make a real mode imaginary. At ζ = 0 the longitudinal modes have their shift for that direction.", "Wavevectors q are in the reciprocal axes of the conventional cell.", "The remaining notes are on the crystal's structure and ground state.", "The gap in r²SCAN+rVV10 is typically 20 to 30% too narrow, by our tests."], "structure": {"cell": {"a": 12.216, "c": 14.467}, "sites": [["Ba", "18e", 0.3756, 0, 0.25], ["La", "6a", 0, 0, 0.25], ["Y", "6b", 0, 0, 0], ["S", "36f", 0.0242, 0.1864, 0.3855]], "relaxed_in": "r²SCAN+rVV10", "starting_structure": "a guess, made by putting other elements into another crystal's structure, and relaxing or resizing it with learned potentials"}, "values": {"has_imaginary_modes": false, "highest_frequency_cm-1": 316, "optical_frequencies_at_gamma_cm-1": [61, 61, 71, 73, 73, 76, 77, 77, 78, 80, 80, 87, 87, 90, 92, 93, 95, 95, 112, 112, 112, 117, 117, 121, 126, 126, 133, 134, 135, 154, 154, 156, 164, 164, 168, 168, 168, 172, 172, 190, 194, 194, 203, 203, 203, 203, 208, 208, 212, 254, 254, 255, 256, 259, 259, 269, 272, 272, 276, 276, 289, 304, 314], "highest_longitudinal_frequency_at_gamma_cm-1": 316, "frequencies_at_zone_boundary_cm-1": {"q = (1/2, 0, 1/2)": [43, 43, 48, 48, 68, 68, 72, 72, 77, 77, 78, 78, 84, 84, 85, 85, 89, 89, 95, 95, 99, 99, 105, 105, 120, 120, 123, 123, 127, 127, 132, 132, 155, 155, 164, 164, 168, 168, 171, 171, 178, 178, 191, 191, 195, 195, 201, 201, 209, 209, 224, 224, 250, 250, 257, 257, 263, 263, 268, 268, 282, 282, 302, 302, 311, 311], "q = (0, 1/2, 1)": [49, 52, 55, 61, 65, 65, 70, 71, 75, 77, 79, 80, 82, 82, 86, 86, 87, 91, 92, 98, 99, 105, 107, 111, 116, 118, 122, 124, 126, 129, 132, 140, 144, 149, 152, 162, 162, 170, 172, 173, 173, 180, 187, 187, 195, 197, 199, 204, 208, 209, 221, 226, 245, 252, 256, 260, 261, 263, 274, 277, 278, 285, 300, 306, 308, 314], "q = (0, 0, 3/2)": [63, 63, 63, 63, 72, 72, 73, 73, 73, 73, 81, 81, 81, 81, 84, 84, 86, 86, 96, 96, 96, 96, 105, 105, 112, 112, 124, 124, 124, 124, 147, 147, 147, 147, 147, 147, 175, 175, 175, 175, 175, 175, 190, 190, 190, 190, 202, 202, 211, 211, 211, 211, 250, 250, 250, 250, 261, 261, 290, 290, 290, 290, 294, 294, 311, 311]}, "dispersion_cm-1": {"(ζ, 0, 0)": {"ζ = 0": [0, 0, 0, 61, 61, 71, 73, 73, 76, 77, 77, 78, 80, 80, 87, 87, 90, 92, 93, 95, 97, 112, 112, 112, 117, 117, 121, 126, 133, 134, 135, 147, 154, 154, 156, 164, 167, 168, 168, 172, 172, 172, 190, 194, 194, 203, 203, 203, 203, 208, 212, 231, 254, 255, 256, 259, 259, 261, 269, 272, 272, 276, 289, 304, 314, 316], "ζ = 3/4*": [52, 52, 54, 59, 68, 68, 70, 72, 74, 75, 78, 78, 81, 82, 85, 87, 90, 91, 91, 96, 100, 102, 104, 109, 109, 123, 124, 126, 129, 130, 139, 140, 142, 146, 152, 162, 164, 169, 172, 173, 176, 178, 187, 187, 195, 198, 198, 202, 203, 212, 219, 229, 246, 250, 254, 257, 257, 263, 275, 279, 285, 286, 301, 304, 307, 314], "ζ = 3/2": [49, 52, 55, 61, 65, 65, 70, 71, 75, 77, 79, 80, 82, 82, 86, 86, 87, 91, 92, 98, 99, 105, 107, 111, 116, 118, 122, 124, 126, 129, 132, 140, 144, 149, 152, 162, 162, 170, 172, 173, 173, 180, 187, 187, 195, 197, 199, 204, 208, 209, 221, 226, 245, 252, 256, 260, 261, 263, 274, 277, 278, 285, 300, 306, 308, 314]}, "(ζ, ζ, 0)": {"ζ = 0": [0, 0, 0, 61, 61, 71, 73, 73, 76, 77, 77, 78, 80, 80, 87, 87, 90, 92, 93, 95, 97, 112, 112, 112, 117, 117, 121, 126, 133, 134, 135, 147, 154, 154, 156, 164, 167, 168, 168, 172, 172, 172, 190, 194, 194, 203, 203, 203, 203, 208, 212, 231, 254, 255, 256, 259, 259, 261, 269, 272, 272, 276, 289, 304, 314, 316], "ζ = 1/3*": [39, 44, 56, 59, 62, 67, 69, 74, 76, 77, 78, 81, 81, 83, 84, 86, 86, 91, 94, 98, 98, 103, 106, 113, 113, 123, 125, 126, 129, 130, 135, 135, 143, 151, 153, 162, 166, 170, 170, 171, 176, 178, 188, 190, 194, 197, 199, 202, 208, 209, 223, 224, 247, 253, 256, 257, 261, 261, 273, 278, 279, 283, 295, 305, 310, 315], "ζ = 1/2": [49, 52, 55, 61, 65, 65, 70, 71, 75, 77, 79, 80, 82, 82, 86, 86, 87, 91, 92, 98, 99, 105, 107, 111, 116, 118, 122, 124, 126, 129, 132, 140, 144, 149, 152, 162, 162, 170, 172, 173, 173, 180, 187, 187, 195, 197, 199, 204, 208, 209, 221, 226, 245, 252, 256, 260, 261, 263, 274, 277, 278, 285, 300, 306, 308, 314]}, "(0, 0, ζ)": {"ζ = 0": [0, 0, 0, 61, 61, 71, 73, 73, 76, 77, 77, 78, 80, 80, 87, 87, 91, 92, 93, 95, 95, 112, 112, 112, 117, 117, 121, 126, 126, 133, 134, 135, 154, 154, 156, 164, 164, 168, 168, 172, 172, 189, 194, 194, 203, 203, 203, 203, 208, 208, 212, 248, 254, 254, 255, 256, 259, 259, 272, 272, 276, 276, 289, 304, 314, 316], "ζ = 3/4*": [43, 43, 61, 61, 67, 69, 69, 71, 75, 75, 76, 78, 80, 80, 85, 85, 89, 89, 94, 94, 105, 105, 105, 107, 114, 114, 121, 121, 126, 126, 140, 147, 147, 148, 162, 162, 164, 171, 171, 173, 173, 177, 190, 190, 194, 196, 196, 205, 205, 215, 215, 241, 247, 247, 254, 259, 259, 261, 271, 271, 285, 293, 293, 306, 311, 313], "ζ = 3/2": [63, 63, 63, 63, 72, 72, 73, 73, 73, 73, 81, 81, 81, 81, 84, 84, 86, 86, 96, 96, 96, 96, 105, 105, 112, 112, 124, 124, 124, 124, 147, 147, 147, 147, 147, 147, 175, 175, 175, 175, 175, 175, 190, 190, 190, 190, 202, 202, 211, 211, 211, 211, 250, 250, 250, 250, 261, 261, 290, 290, 290, 290, 294, 294, 311, 311]}}, "density_of_states": {"bin_width_cm-1": 20, "percent_of_modes": [0, 1, 5, 12, 14, 7, 9, 5, 10, 8, 6, 2, 7, 6, 4, 5]}, "mean_frequency_cm-1": 159, "mean_frequency_by_element_cm-1": {"Ba": 86, "La": 115, "Y": 163, "S": 202}, "debye_temperature_of_the_mean_frequency_K": 304, "widest_gap_cm-1": 0, "zero_point_energy_meV_per_atom": 29.5, "vibrational_free_energy_meV_per_atom": {"50 K": 29, "100 K": 24, "200 K": 3, "298 K": -28, "600 K": -169, "1000 K": -415}, "vibrational_entropy_J_per_K_mol_atoms": {"50 K": 4.4, "100 K": 12.9, "200 K": 26.5, "298 K": 35.6, "600 K": 52.5, "1000 K": 65.1}, "isochoric_heat_capacity_J_per_K_mol_atoms": {"50 K": 8.3, "100 K": 16.4, "200 K": 22.0, "298 K": 23.5, "600 K": 24.6, "1000 K": 24.8}, "isochoric_specific_heat_at_298_K_J_per_g_K": 0.311, "mean_on_site_force_constant_N_per_m": {"Ba": 66, "La": 135, "Y": 166, "S": 85}, "rms_displacement_along_one_axis_at_298_K_Å": {"Ba": 0.099, "La": 0.089, "Y": 0.084, "S": 0.102}, "rms_displacement_along_one_axis_at_0_K_Å": {"Ba": 0.04, "La": 0.036, "Y": 0.038, "S": 0.055}, "rms_displacement_by_axis_at_298_K_Å": {"Ba": {"c": 0.102, "perpendicular to c": 0.098}, "La": {"c": 0.074, "perpendicular to c": 0.096}, "Y": {"c": 0.075, "perpendicular to c": 0.088}, "S": {"c": 0.095, "perpendicular to c": 0.105}}}, "ground_state": {"method": "r²SCAN+rVV10", "program": "dft", "energy_above_hull_meV_per_atom": 0, "magnetic_order": "none"}, "notes_on_the_results": {"notes": ["The zone's boundary is listed only where a wave doubles the cell. The softest mode there has 49% of its kinetic energy on Ba, 23% on La and 20% on S, and moves the atoms mostly perpendicular to c.", "The spectrum has no gap wider than 6 cm⁻¹."]}, "run_times": {"this_property": ["r²SCAN+rVV10 single point (22 atoms, 32 k-points): 21 s on 4 vCPUs (AMD EPYC).", "r²SCAN+rVV10 single point, 56 runs: from 8 s (22 atoms, 32 k-points) to 38 s (44 atoms, 16 k-points) on 16 vCPUs (AMD EPYC), summing to 22 min.", "r²SCAN DFPT permittivity and Born charges with their ground state (22 atoms, 32 k-points, further k-points of its own for the field's response): 23 s on 16 vCPUs (AMD EPYC).", "phonopy, phonon spectrum and thermal properties from given force constants (22 atoms): 3 s on 4 vCPUs (AMD EPYC).", "phonopy, phonon density of states from given force constants (22 atoms): 2 s on 4 vCPUs (AMD EPYC).", "phonopy, phonon dispersion from given force constants (22 atoms): 1 s on 4 vCPUs (AMD EPYC).", "Together these used 5.9 vCPU-hours."]}}